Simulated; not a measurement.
{"material": "P6₃/mmc La(0001) on Pnma AgTe(100)", "family": "metals on semiconductors and insulators", "design": {"substrate": "AgTe", "film": "La", "fit": 1}, "method": "Our DFT code. r²SCAN+rVV10 with PAW at 480 eV and a dipole correction, on two stoichiometric slabs that meet at one interface, in vacuum. A metal's slab is about 12 Å thick, and another's about 18 to 22 Å, or less in the densest crystals. The learned potential PET-MAD, with D3, thins the strained film, relaxes each slab's far face, and searches the placings of a few stored endings. It moves a magnetic metal, and some other magnets, only as a whole, and those thin as a usual metal does. For up to three pairs of endings, DFT then relaxes up to 6 Å on each side of the interface, with the rest of the film rigid, and the same atoms of each slab alone. The values are those of the pair with the highest work of separation less the cost of its two cuts, which is the potential's less what the bare slabs gain in DFT. Band edges are the unstrained bulk crystals' in HSE06, plus spin–orbit shifts from r²SCAN in VASP where an element is as heavy as Cu (in a magnet, only with Se, Br, Te or I). They are lined up by the atoms' potentials in each slab's middle, and followed to the interface along any field there. Where a metal's carriers enter r²SCAN's own bands, they are read just behind the relaxed atoms. The crystals were relaxed once beforehand in VASP's r²SCAN+rVV10, and PET-MAD ranked their faces.", "check_against_measurements": {"summary": "The barriers were compared with published measurements on 249 pairs, whatever face was measured and with a pair's two barriers related by its measured gap, and were 0.45 eV off for electrons and 0.53 for holes (root mean square), with the largest misses on wide gaps. Their differences between two substrates under one metal beat predicting none, though for electrons only narrowly without the gaps of over 5 eV, but those between two metals on one substrate didn't: they were 0.44 eV off against 0.38, though 70% of those measured at 0.2 eV or more had the right sign. The works were compared with those of 62 pairs, mostly from liquid drops on ceramics or glass and then raised by 28% (the median by which the solid metals' calculated surface energies exceed their liquids' measured surface tensions), and were 0.76 J/m² too high on average, most of all on nitrides, SiC and diamond, and their differences were worse than predicting none (1.04 against 0.54 J/m²). The dipole is unchecked. Where two metals' barriers were calculated to differ by 0.65 eV or more, the measured difference was typically a third of that, so a ranking of metals is the calculation's, and may not hold in real contacts. The 25 electron barriers that were calculated at 0.6 eV or less, with 1.5 eV or more for holes, were 0.5 eV too low on average. About a fifth of the library was added after this comparison: most of its magnets, ordered alloys and semimetals, every crystal of over 24 atoms, and those with Pr, Nd or a noble gas. Eleven electron barriers with those metals, seven of them Cr's, were then 0.77 eV off, or 0.43 without Cr on BN, which was 2.2 eV too low. Three more were stopped unfinished.", "properties": {"electron barrier": {"bar": "missed, with an error in a change of substrate of 0.63 eV, against a bar of 0.40 and 1.31 for predicting no change", "least_change_taken_as_resolved": "0.65 eV"}, "hole barrier": {"bar": "missed, with an error in a change of substrate of 0.80 eV, against a bar of 0.40 and 1.71 for predicting no change", "least_change_taken_as_resolved": "0.8 eV"}}, "failed": {"a barrier's change between two metals on one substrate": "an error of 0.44 eV, against a bar of 0.40 and 0.38 for predicting no change", "work of separation": "an error in a change of 1.04 J/m², against a bar of 0.45 and 0.54 for predicting no change"}}, "known_limit": "Against measurements of liquid metals on crystals with a gap, this method's works of separation did worse than predicting no change. They are those of ideal, clean faces, and can be many times the measured ones, above all on diamond, SiC and nitrides.", "no_result": "The band edges of bulk AgTe couldn't be calculated, so no DFT was run on the interface. The electrons did not reach self-consistency.", "run_times": ["r²SCAN+rVV10 potentials and edges of a bulk crystal in our DFT code (32 atoms): 20 s on 16 vCPUs (AMD EPYC).", "HSE06 band edges of a bulk crystal in our DFT code (32 atoms): 47 s on 60 vCPUs (Intel Xeon).", "a step, with no result, 2 runs: 312 to 2,082 s each on 16 vCPUs (Intel Xeon)."]}